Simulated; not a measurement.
{"series": "Defects on a site of Al in rhombohedral LaAlO3, at the charge +1", "what_changes": "the guest", "about": "These values are gathered from the members' own records, and the series may have further members that aren't given here. A pair of members is compared in the methods that have both. The methods disagree on it if two put it in opposite orders, each by more than any stated margin, and it's otherwise too close to tell if one is within that margin. Signs are counted likewise. A percentage is null where the mean size is within the margin. Agreement between methods doesn't show that they're right.", "quantities": [{"quantity": "the relaxation volume with the Fermi level tied to the conduction band's edge, in Å³", "methods_and_checks": ["Plane-wave PAW DFT, from supercells' stresses, with each method on its own lattice. Against measurements, and as a share of their mean size, HSE06 missed the volumes of 12 dopants in Si, Ge, GaAs and diamond by 20% on average, the pressure shifts of 16 levels in Si, Ge, GaAs and InP by 19%, and the traceless dipoles of 6 defects in Si and diamond by 26%, with every clear sign right. Most of those levels' shifts are largely the band's own. No other host was checked, and so no oxide or nitride."], "members": [{"member": "Co on a site of Al", "HSE06": -2.1, "DD-r²SCAN": -2.0, "r²SCAN": -1.3}, {"member": "Cr on a site of Al", "HSE06": 0.3, "DD-r²SCAN": 0.6, "r²SCAN": 1.2}, {"member": "Fe on a site of Al", "HSE06": -1.5, "DD-r²SCAN": -1.4, "r²SCAN": -0.9}, {"member": "Ge on a site of Al", "HSE06": 0.2, "DD-r²SCAN": 0.0, "r²SCAN": 0.7}, {"member": "Hf on a site of Al", "HSE06": 14.6, "DD-r²SCAN": 14.7, "r²SCAN": 14.9}, {"member": "Mg on a site of Al", "HSE06": 7.3, "DD-r²SCAN": 7.2, "HSEsol": 6.3}, {"member": "Mn on a site of Al", "HSE06": -0.6, "DD-r²SCAN": -0.5, "r²SCAN": 0.1}, {"member": "Ni on a site of Al", "HSE06": -2.3, "DD-r²SCAN": -2.4, "r²SCAN": -1.4}, {"member": "Sc on a site of Al", "HSE06": 11.9, "DD-r²SCAN": 12.2, "HSEsol": 11.1}, {"member": "Si on a site of Al", "HSE06": -5.9, "DD-r²SCAN": -5.8, "r²SCAN": -5.4}, {"member": "Sn on a site of Al", "HSE06": 12.0, "DD-r²SCAN": 11.8, "r²SCAN": 12.6}, {"member": "Ti on a site of Al", "HSE06": 3.9, "DD-r²SCAN": 4.2, "r²SCAN": 4.7}, {"member": "Zn on a site of Al", "HSE06": 6.3, "DD-r²SCAN": 5.8, "r²SCAN": 5.1, "HSEsol": 5.0}, {"member": "vanadium on a site of Al", "HSE06": 1.8, "DD-r²SCAN": 2.1, "r²SCAN": 2.6}], "agreement": {"margin": 0.7, "all methods": {"on_each_member's_sign": {"agree": 11, "disagree": 0, "too_close_to_tell": 3}, "on_each_pair's_order": {"agree": 84, "disagree": 0, "too_close_to_tell": 7}}, "DD-r²SCAN against HSE06": {"on_each_member's_sign": {"agree": 11, "disagree": 0, "too_close_to_tell": 3}, "on_each_pair's_order": {"agree": 86, "disagree": 0, "too_close_to_tell": 5}, "mean_difference": 0.0429, "mean_absolute_difference_as_percent_of_the_mean_size": 4.0, "mean_absolute_difference_in_changes_between_members_as_percent_of_their_mean_size": 3.7}, "r²SCAN against HSE06": {"on_each_member's_sign": {"agree": 9, "disagree": 0, "too_close_to_tell": 3}, "on_each_pair's_order": {"agree": 60, "disagree": 0, "too_close_to_tell": 6}, "mean_difference": 0.517, "mean_absolute_difference_as_percent_of_the_mean_size": 16.7, "mean_absolute_difference_in_changes_between_members_as_percent_of_their_mean_size": 7.3}, "HSEsol against HSE06": {"on_each_member's_sign": {"agree": 3, "disagree": 0}, "on_each_pair's_order": {"agree": 3, "disagree": 0}, "mean_difference": -1.03, "mean_absolute_difference_as_percent_of_the_mean_size": 12.2, "mean_absolute_difference_in_changes_between_members_as_percent_of_their_mean_size": 8.9}}}]}